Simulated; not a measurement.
{"property": "ideal compressive strength", "host": "BAs", "host_structure": "zinc-blende", "load": "compression along [1 1 1]", "series": ["Ideal strengths of zinc-blende BAs", "The ideal strength of zinc-blende crystals in compression along [1 1 1]"], "definition": "The crystal is shortened along [1 1 1], which is z, with its atoms and the other five stresses relaxed. The stress and strain along z count as positive in compression. The x axis is along [1 -1 0]. The ideal strength is the first peak of the true stress against the engineering strain, along a path that keeps the cell's periodicity and the symmetry that the load leaves. It is an upper bound for a crystal with no defects, and real ones usually fail far below it.", "method": "r²SCAN, PBEsol and RPBE each relaxed the crystal and followed its own path, in VASP 6.6.1 (a patched build), in a cell of 2 atoms with 10,648 k-points and Gaussian smearing of 0.1 eV. All values are from plane waves to 600 eV and the PAW datasets B_GW and As_d. Stresses were corrected for the basis's Pulay stress. An optimiser of ours relaxed whatever the load's symmetry leaves free, until what was left should change the stress by about 1% or 0.02 GPa, though a point, even the peak, can be some 6% high where the crystal is about to give way. The highest point was then nudged, within that symmetry, and relaxed again more tightly. A fall of under 2% or 0.03 GPa isn't counted as a peak. The peak is the highest calculated point, so its strain can be off by half a step, and its stress can be about 2% low. HSE06 is a single point at r²SCAN's peak, on 216 k-points. Its stress is the slope of its energy along that path, with r²SCAN's change to the finer mesh added, so it only estimates its own peak. The runs had no spin, and at the highest stress a start from parallel moments found no lower state. r²SCAN's path was tested near its highest stress, and further back if it was unstable there. The test took the phonons by finite displacements (Phonopy), at the 16 wavevectors of a supercell of 32 atoms with 108 k-points, and long waves in every direction from the elastic constants under that stress. It misses instabilities at other wavevectors, and any that has healed by that strain. Wavevectors are in the conventional cell's reciprocal vectors. Gaps are those on the k-mesh. There is no spin–orbit coupling, zero-point motion or temperature.", "known_errors": "Values of this sort haven't been checked against measurements. In a sample of cases, a finer k-mesh with less smearing moved most peaks by under 1%, but several metals' by up to 7%. Where a curve pauses, the mesh can also decide whether that pause counts as the first peak, and so change the value severalfold. Single points in a second code, our DFT code, on the same structures gave most peak stresses within 2%, and all over 1 GPa within 6%. Where PBEsol's peak was estimated in the same way as HSE06's, as a test, it missed that functional's own by 1% at the median, but by over 10% in a few cases.", "peak_stress_GPa": {"r2SCAN": 93.4, "PBEsol": 81.4, "RPBE": 79.0, "HSE06": 98.5}, "agreement": "The methods span 19.5 GPa, or 22% of their mean size.", "strain_at_the_peak_percent": {"r2SCAN": 23.1, "PBEsol": 22.0, "RPBE": 22.0}, "how_the_path_ends": {"r2SCAN, PBEsol and RPBE": "The stress passes through a smooth peak."}, "earlier_instability": "In r²SCAN no tested phonon or long wave is clearly unstable at a strain of 22.0%, where the stress is 100% of its highest.", "peak_stress_over_modulus_under_this_load_r2SCAN": 0.273, "unstrained_crystal": {"space_group": "F-43m (216)", "conventional_cell_to_which_the_indices_refer": {"r2SCAN": {"a_ang": 4.786}, "PBEsol": {"a_ang": 4.767}, "RPBE": {"a_ang": 4.839}}, "modulus_under_this_load_from_the_elastic_constants_r2SCAN_GPa": 342, "the_same_from_a_parabola_through_the_path's_first_three_points_r2SCAN_GPa": 343, "structure_r2SCAN": {"cell_ang": [[-1.692, -0.977, 2.763], [1.692, -0.977, 2.763], [0.0, 1.954, 2.763]], "atoms_ang": ["B 0.000 0.000 0.000", "As 0.000 0.000 2.072"]}}, "path_r2SCAN": {"columns": ["strain_percent", "stress_GPa", "energy_meV_per_atom", "volume_change_percent", "strain_along_x_percent", "strain_along_y_percent", "the_B–As_bond_that_stretches_most_ang", "gap_eV"], "rows": ["0.0 | 0.0 | 0.0 | 0.0 | 0.0 | 0.0 | 2.072 | 1.37", "0.8 | 2.79 | 0.9 | -0.7 | 0.1 | 0.1 | 2.071 | 1.31", "2.0 | 7.16 | 6.0 | -1.6 | 0.2 | 0.2 | 2.068 | 1.21", "4.0 | 14.9 | 24.9 | -3.2 | 0.4 | 0.4 | 2.063 | 0.99", "6.0 | 23.2 | 57.8 | -4.6 | 0.7 | 0.7 | 2.06 | 0.68", "8.0 | 32.0 | 105.7 | -6.1 | 1.0 | 1.0 | 2.056 | 0.33", "10.0 | 41.2 | 169.6 | -7.5 | 1.4 | 1.4 | 2.054 | 0.0", "12.0 | 50.6 | 250.5 | -8.8 | 1.8 | 1.8 | 2.052 | 0.0", "14.0 | 59.9 | 348.7 | -10.0 | 2.3 | 2.3 | 2.052 | 0.0", "16.0 | 69.1 | 464.7 | -11.2 | 2.8 | 2.8 | 2.052 | 0.0", "18.0 | 78.0 | 598.4 | -12.3 | 3.4 | 3.4 | 2.054 | 0.0", "20.0 | 86.3 | 749.5 | -13.4 | 4.1 | 4.1 | 2.059 | 0.0", "22.0 | 93.3 | 916.9 | -14.2 | 4.9 | 4.9 | 2.068 | 0.0", "23.1 | 93.4 | 1012.2 | -14.0 | 5.7 | 5.7 | 2.08 | 0.0", "23.6 | 93.2 | 1057.9 | -14.0 | 6.1 | 6.1 | 2.085 | 0.0", "24.0 | 92.4 | 1094.7 | -13.9 | 6.5 | 6.5 | 2.091 | 0.0", "24.5 | 91.3 | 1139.4 | -13.7 | 6.9 | 6.9 | 2.098 | 0.0", "25.0 | 89.3 | 1183.5 | -13.5 | 7.4 | 7.4 | 2.106 | 0.0", "26.0 | 78.2 | 1266.0 | -12.1 | 9.0 | 9.0 | 2.133 | 0.0"]}, "tests_of_stability_r2SCAN": {"columns": ["strain_percent", "lowest_phonon", "stiffness_of_the_softest_long_wave_GPa"], "rows": ["22.0 | 3.99 THz at q = (0.5, 0.5, 0) | 13.5"]}, "path_PBEsol_strain_percent_and_stress_GPa": "0.0 -0.01; 0.8 2.7; 2.0 6.91; 4.0 14.4; 6.0 22.3; 8.0 30.5; 10.0 39.0; 12.0 47.3; 14.0 55.5; 16.0 63.4; 18.0 70.9; 20.0 77.8; 22.0 81.4; 24.0 80.7; 26.0 55.3", "path_RPBE_strain_percent_and_stress_GPa": "0.0 0.01; 0.8 2.5; 2.0 6.42; 4.0 13.4; 6.0 20.8; 8.0 28.7; 10.0 36.9; 12.0 45.2; 14.0 53.3; 16.0 61.3; 18.0 68.7; 20.0 75.3; 22.0 79.0; 22.8 78.9; 24.0 78.5; 26.0 58.1", "at_the_highest_stress_r2SCAN": {"space_group": "R3m (160)", "stresses_xx_yy_zz_yz_xz_xy_GPa_tension_positive": [0.08, 0.08, -93.4, 0.0, 0.0, 0.0], "bonds_in_the_cell_with_their_lengths_unstrained_and_here_ang": ["3 B–As: 2.07 to 2.08", "1 B–As: 2.07 to 1.88"], "structure": {"cell_ang": [[-1.789, -1.033, 2.125], [1.789, -1.033, 2.125], [0.0, 2.066, 2.125]], "atoms_ang": ["B 0.000 0.000 -0.145", "As 0.000 0.000 1.739"]}}, "gaps_there_on_HSE06's_mesh_eV": {"HSE06": 0.0, "r2SCAN": 0.0}, "run_times": ["r²SCAN relaxation of the crystal, in VASP (2 atoms): 215 s on 16 vCPUs (AMD EPYC).", "r²SCAN relaxations along the path, in VASP (2 atoms): 1,234 s on 16 vCPUs (AMD EPYC).", "r²SCAN single point at the peak, and a trial of moments, in VASP (2 atoms): 161 s on 16 vCPUs (AMD EPYC).", "HSE06 single point at the peak, in VASP (2 atoms): 123 s on 32 vCPUs (AMD EPYC).", "r²SCAN single point at the peak, in VASP (2 atoms): 10 s on 16 vCPUs (Intel Xeon).", "r²SCAN phonons and stiffness of the unstrained crystal, in VASP (32 atoms): 1,911 s on 32 vCPUs (AMD EPYC).", "r²SCAN phonons and stiffness of the strained crystal, in VASP (32 atoms): 2,557 s on 32 vCPUs (AMD EPYC).", "PBEsol relaxation of the crystal, in VASP (2 atoms): 19 s on 16 vCPUs (Intel Xeon).", "PBEsol relaxations along the path, in VASP (2 atoms): 691 s on 16 vCPUs (Intel Xeon).", "RPBE relaxation of the crystal, in VASP (2 atoms): 25 s on 16 vCPUs (AMD EPYC).", "RPBE relaxations along the path, in VASP (2 atoms): 350 s on 16 vCPUs (AMD EPYC)."]}